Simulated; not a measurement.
{"property": "nucleation of a metal on a surface: a small cluster, flat against heaped", "metal": "Ru", "atoms": 5, "substrate": "bare TiC(100)", "series": ["Ru clusters on bare TiC(100), by the number of atoms", "Clusters of 5 atoms on bare TiC(100), by the metal", "Clusters of 5 Ru atoms, by the substrate"], "slab": "The slab was cut from the bulk crystal, with 4 atomic layers. The lowest 2 are held at the bulk's places. Its cell has 104 atoms. ", "method": "Plane-wave PAW DFT, with a dipole correction, a 3×3 k-mesh and 0.15 eV of Gaussian smearing, from which the energies are extrapolated to none. r²SCAN+rVV10 (cutoff 450 eV) chose the structures. RPBE (420 eV) and PBEsol (420 eV) relaxed those again wherever they give a value, with no wider search. All are on r²SCAN+rVV10's lattice. In the DFT code each final energy had a search for lower electronic states with collinear spins, which doesn't try every magnetic order. There is no spin–orbit, zero-point or thermal term, and no vibrations were calculated. The free atom is in each method's lowest state, which needn't be the real atom's.", "search": "The learned potentials PET-MAD-S v1.6.0 and PET-OMat-S v1.0.0 (with D3) and a third one relaxed 470 random, grown and altered starts, and any that split or came within 4.3 Å of its periodic image was dropped. r²SCAN+rVV10 at 450 eV on a 2×2 k-mesh shifted off Γ began to relax 25 of their low structures, and went on with 6, of which 3 had the full settings. A potential also chose some of the relaxations' steps, but every structure here ends on DFT's own forces (at most 0.06 eV/Å, or 0.08 in the other relaxed methods).", "definitions": "A cluster is heaped if an atom sits on top of others, or stands over 1.2 Å above one and clearly further from the slab, so an upright one counts. Any other is called flat, and can be tilted, puckered or even three-dimensional. Either may be a saddle. One under which a bond of the slab has parted counts apart, as reacted. Reactions, alloying and defects weren't searched for. But for their difference, the energies are of the lower of flat and heaped, and a positive binding is a gain.", "known_errors": "This method missed our own marks against measurements. In r²SCAN+rVV10, dimers' binding on metals had a median error of 47% (0.09 eV; always guessing the measured median gives 34%), too strong in 6 of 14, with the right sign in 10 of 11 changes over 0.1 eV. Lone atoms' binding, nearly all on metals, had a median error of 26% (0.53 eV; always guessing the measured median gives 15%), too strong in 21 of 26, with the right sign in 48 of 62 changes over 0.1 eV. Whether the flat cluster of six is the lower gave the observed wetting in 50 of 59 pairs, and wrongly said 'wets' in 9 and 'does not wet' in 0, while guessing that metals alone are wetted gets 50. No nitride, silica or passivated face was among these. A search of twice the effort from another seed, on 25 random pairs of this sort, ended over 0.1 eV lower for 8 of 129 structures and as much higher for 1 (by at most 1.2 eV, or 11% of that one's binding against free atoms). It found 6 forms that the first hadn't, and missed 3. With a denser mesh (and a metal one layer thicker) or a wider sheet, the binding per atom of 12 clusters of four against free atoms moved by at most 0.09 eV (2%). Heaped less flat moved by at most 0.11 eV (10% of its mean size), but for one case whose new search missed the lowest heap, by 2.0 eV.", "doubts": ["Some of these results are doubtful; see the notes after them."], "energies_eV": {"heaped less flat, for the whole cluster (positive if flat is lower)": {"r²SCAN+rVV10": 0.5, "PBEsol": 0.64}, "binding per atom, against lone adatoms": {"r²SCAN+rVV10": 0.9, "RPBE": 0.93, "PBEsol": 1.04}, "binding of the last atom, against a lone adatom": {"r²SCAN+rVV10": 0.66, "RPBE": 0.79, "PBEsol": 0.94}, "energy per atom over the bulk metal": {"r²SCAN+rVV10": 1.47, "RPBE": 1.29, "PBEsol": 1.46}, "binding per atom, against free atoms": {"r²SCAN+rVV10": 5.2, "RPBE": 4.69, "PBEsol": 6.31}, "binding against two clusters, of 3 and 2 atoms": {"r²SCAN+rVV10": 2.3, "PBEsol": 2.39}}, "agreement_on_the_sign": {"heaped less flat, for the whole cluster (positive if flat is lower)": "all 2 methods agree", "binding per atom, against lone adatoms": "all 3 methods agree"}, "changes_of_form": ["In RPBE the heaped cluster reacted with the surface."], "structures_in_r²SCAN+rVV10": {"surface_cell_ang": [[11.02, 0.0], [0.0, 11.02]], "flat": {"shape": "planar", "raised_atoms": 0, "distances_between_neighbours_ang": [2.37, 2.38, 2.39, 2.48, 2.49], "each_atom's_nearest_in_the_slab_ang": ["C 1.94", "C 1.95", "C 1.93", "C 1.90", "C 1.92"], "heights_over_the_clean_slab's_highest_atom_but_H_ang": [1.88, 1.93, 1.91, 1.79, 1.89], "largest_move_of_a_slab_atom_but_H_ang": 0.11, "bader_charge_e": -0.19, "atoms'_Hirshfeld_moments_muB": [1.2, 1.3, 1.0, 0.4, -1.2], "moment_of_the_cell_muB": 3.3, "work_function_eV": 4.15, "binding_within_the_cluster_lifted_off_and_frozen_eV": 11.84, "binding_of_that_frozen_cluster_to_the_slab_eV": 14.14, "distance_to_its_periodic_image_ang": 6.6, "atoms_from_its_middle_ang": ["Ru 1.01 -1.17 0.00", "Ru 2.32 0.83 0.05", "Ru 0.32 2.14 0.03", "Ru -1.02 0.05 -0.09", "Ru -2.64 -1.85 0.01"], "nearest_slab_atoms_ang": ["C -1.36 0.15 -1.96", "C -3.07 -2.42 -1.77", "C 0.31 2.68 -1.82", "C 1.19 -1.61 -1.88", "C 2.88 0.99 -1.81", "Ti -0.93 -2.09 -1.97", "Ti 0.75 0.55 -2.05", "Ti -3.55 -0.25 -1.95", "Ti -1.87 2.31 -1.99", "Ti 3.36 -1.19 -1.99", "Ti 2.49 3.16 -1.98", "Ti 1.63 -3.74 -1.99", "Ti -2.65 -4.58 -1.98", "Ti -0.11 4.83 -1.99"]}, "heaped": {"shape": "three-dimensional", "raised_atoms": 1, "distances_between_neighbours_ang": [2.53, 2.53, 2.53, 2.53, 2.6, 2.61, 2.61, 2.61], "each_atom's_nearest_in_the_slab_ang": ["C 2.07, C 2.09", "C 2.07, C 2.09", "C 2.93", "C 2.07, C 2.09", "C 2.07, C 2.09"], "heights_over_the_clean_slab's_highest_atom_but_H_ang": [1.82, 1.82, 3.71, 1.82, 1.82], "largest_move_of_a_slab_atom_but_H_ang": 0.77, "bader_charge_e": 0.31, "atoms'_Hirshfeld_moments_muB": [0.0, 0.0, 2.0, 0.0, 0.0], "moment_of_the_cell_muB": 2.1, "work_function_eV": 3.99, "binding_within_the_cluster_lifted_off_and_frozen_eV": 13.38, "binding_of_that_frozen_cluster_to_the_slab_eV": 12.1, "distance_to_its_periodic_image_ang": 8.3, "atoms_from_its_middle_ang": ["Ru 1.49 -0.99 -0.38", "Ru -1.49 0.99 -0.38", "Ru 0.00 0.00 1.51", "Ru 0.99 1.49 -0.38", "Ru -0.99 -1.49 -0.38"], "nearest_slab_atoms_ang": ["C 0.00 0.00 -1.42", "C -2.55 1.70 -2.04", "C 2.55 -1.70 -2.04", "C 1.70 2.55 -2.04", "C -1.70 -2.55 -2.04", "Ti -0.45 2.27 -2.31", "Ti 2.27 0.45 -2.31", "Ti -2.27 -0.45 -2.31", "Ti 0.45 -2.27 -2.31"]}}, "lone_adatom": {"binding_against_the_free_atom_eV": {"r²SCAN+rVV10": 4.3, "RPBE": 3.76, "PBEsol": 5.26}, "in_r²SCAN+rVV10": {"each_atom's_nearest_in_the_slab_ang": ["C 2.00, C 2.00"], "heights_over_the_clean_slab's_highest_atom_but_H_ang": [1.58], "largest_move_of_a_slab_atom_but_H_ang": 0.24, "bader_charge_e": 0.16, "atoms'_Hirshfeld_moments_muB": [1.3], "moment_of_the_cell_muB": 1.8, "work_function_eV": 4.06}}, "free_atom's_unpaired_electrons": {"r²SCAN+rVV10": 4.0, "RPBE": 4.0, "PBEsol": 4.0}, "bulk_metal_cohesive_energy_eV": {"r²SCAN+rVV10": 6.67, "RPBE": 5.98, "PBEsol": 7.77}, "clean_slab_in_r²SCAN+rVV10": {"work_function_eV": 4.5}, "other_runs": "Those of the lone adatom, the clean slab and the other references are in this pair's record of two atoms, and each smaller cluster's in its own.", "notes_on_the_results": {"doubts": ["With 3 Ru a reacted structure lies lower in r²SCAN+rVV10, so the intact ones that the energies use are only metastable."]}, "run_times": ["relaxations with a learned potential, and not DFT, 5 runs (109 atoms): 1 to 16 s each on one shared H100.", "search for a cluster's structures on the learned potential PET-MAD-S v1.6.0 (109 atoms): 352 s on 8 vCPUs (Intel Xeon).", "search for a cluster's structures on the learned potential PET-OMat-S v1.0.0 (109 atoms): 447 s on 8 vCPUs (AMD EPYC).", "r²SCAN+rVV10 points of a first look at a cluster, in the DFT code, 11 runs (109 atoms): 121 to 294 s each on 16 vCPUs (AMD EPYC, Intel Xeon).", "r²SCAN+rVV10 points of a first look at a cluster (first steps chosen on PET-MAD-S v1.6.0, corrected to them), in the DFT code, 8 runs (109 atoms): 119 to 542 s each on 16 vCPUs (AMD EPYC, Intel Xeon).", "r²SCAN+rVV10 points of a first look at a cluster (first steps chosen on PET-OMat-S v1.0.0, corrected to them), in the DFT code, 6 runs (109 atoms): 105 to 478 s each on 16 vCPUs (AMD EPYC, Intel Xeon).", "r²SCAN+rVV10 points that relax a cluster (first steps chosen on PET-MAD-S v1.6.0, corrected to them), in the DFT code, 2 runs (109 atoms): 295 to 843 s each on 16 vCPUs (AMD EPYC, Intel Xeon).", "r²SCAN+rVV10 points that relax a cluster (first steps chosen on PET-OMat-S v1.0.0, corrected to them), in the DFT code (109 atoms): 219 s on 16 vCPUs (AMD EPYC).", "r²SCAN+rVV10 points that relax a cluster, with the search for lower states (first steps chosen on PET-MAD-S v1.6.0, corrected to them), in the DFT code, 3 runs (109 atoms): 255 to 1,312 s each on 32 vCPUs (AMD EPYC).", "RPBE points that relax a cluster, with the search for lower states (first steps chosen on PET-MAD-S v1.6.0, corrected to them), in the DFT code, 2 runs (109 atoms): 145 to 458 s each on 32 vCPUs (AMD EPYC).", "PBEsol points that relax a cluster, with the search for lower states (first steps chosen on PET-MAD-S v1.6.0, corrected to them), in the DFT code, 2 runs (109 atoms): 167 to 274 s each on 32 vCPUs (AMD EPYC).", "r²SCAN+rVV10 single points of a cluster lifted off its slab, with the search for lower states, in the DFT code, 2 runs (5 atoms): 317 to 400 s each on 8 vCPUs (AMD EPYC)."]}